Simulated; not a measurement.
{"series": "The ideal strength of 2H crystals in tension along [2 -1 -1 0]", "what_changes": "the crystal", "about": "These values are gathered from the members' own records, and the series may have further members that aren't given here. A pair of members is compared in the methods that have both. The methods disagree on it if two put it in opposite orders, each by more than any stated margin, and it's otherwise too close to tell if one is within that margin. Signs are counted likewise. A percentage is null where the mean size is within the margin. Agreement between methods doesn't show that they're right.", "quantities": [{"quantity": "the peak stress, in GPa", "methods_and_checks": ["The ideal strength is the first peak of the true stress against the engineering strain, along a path that keeps the cell's periodicity and the symmetry that the load leaves. It is an upper bound for a crystal with no defects, and real ones usually fail far below it. Each functional followed its own path in VASP 6.6.1 (a patched build), but any value of HSE06's is an estimate from a single point. On the cases calculated so far, the main method missed its check against published measurements, most of them taken from abstracts or at second hand: the limit in tension should be at least the strength of the best whiskers, nanowires and sheets, and was 2.4 times that at the median of 31 axes. But it was over 10% below in 5, mostly fcc metals along [1 1 0], whose measurements are themselves doubtful. Over all, the order was right in 84% of the pairs whose measurements differ by over 30%. "], "members": [{"member": "2H-MoS2", "note": "In r²SCAN+rVV10 the structure changes abruptly, or the stress dips, just past 15.0% strain and 17.3 GPa, so its highest stress may be another form's. In rev-vdW-DF2 the structure changes abruptly, or the stress dips, just past 14.7% strain and 15.9 GPa, so its highest stress may be another form's. In optB88-vdW the structure changes abruptly, or the stress dips, just past 14.4% strain and 15.3 GPa, so its highest stress may be another form's.", "r2SCAN+rVV10": 18.3, "rev-vdW-DF2": 16.6, "optB88-vdW": 16.6, "HSE06": 19.3}, {"member": "2H-WS2", "note": "In r²SCAN+rVV10 the structure changes abruptly, or the stress dips, just past 15.0% strain and 20.1 GPa, so its highest stress may be another form's. In rev-vdW-DF2 the structure changes abruptly, or the stress dips, just past 15.0% strain and 18.4 GPa, so its highest stress may be another form's. In optB88-vdW the structure changes abruptly, or the stress dips, just past 15.0% strain and 17.8 GPa, so its highest stress may be another form's.", "r2SCAN+rVV10": 21.5, "rev-vdW-DF2": 19.4, "optB88-vdW": 19.4, "HSE06": 22.4}, {"member": "2H-WSe2", "note": "In r²SCAN+rVV10 the structure changes abruptly, or the stress dips, just past 17.5% strain and 15.8 GPa, so its highest stress may be another form's. In rev-vdW-DF2 the structure changes abruptly, or the stress dips, just past 17.2% strain and 14.1 GPa, so its highest stress may be another form's. In optB88-vdW the structure changes abruptly, or the stress dips, just past 15.0% strain and 13.5 GPa, so its highest stress may be another form's.", "r2SCAN+rVV10": 15.9, "rev-vdW-DF2": 14.2, "optB88-vdW": 14.3, "HSE06": 16.2}], "agreement": {"margin": 0.2, "all methods": {"on_each_member's_sign": {"agree": 3, "disagree": 0}, "on_each_pair's_order": {"agree": 3, "disagree": 0}}, "rev-vdW-DF2 against r2SCAN+rVV10": {"on_each_member's_sign": {"agree": 3, "disagree": 0}, "on_each_pair's_order": {"agree": 3, "disagree": 0}, "mean_difference": -1.83, "mean_absolute_difference_as_percent_of_the_mean_size": 9.9, "mean_absolute_difference_in_changes_between_members_as_percent_of_their_mean_size": 7.1}, "optB88-vdW against r2SCAN+rVV10": {"on_each_member's_sign": {"agree": 3, "disagree": 0}, "on_each_pair's_order": {"agree": 3, "disagree": 0}, "mean_difference": -1.8, "mean_absolute_difference_as_percent_of_the_mean_size": 9.7, "mean_absolute_difference_in_changes_between_members_as_percent_of_their_mean_size": 8.9}, "HSE06 against r2SCAN+rVV10": {"on_each_member's_sign": {"agree": 3, "disagree": 0}, "on_each_pair's_order": {"agree": 3, "disagree": 0}, "mean_difference": 0.733, "mean_absolute_difference_as_percent_of_the_mean_size": 3.9, "mean_absolute_difference_in_changes_between_members_as_percent_of_their_mean_size": 12.5}}}, {"quantity": "the strain at the peak, in per cent", "methods_and_checks": ["The ideal strength is the first peak of the true stress against the engineering strain, along a path that keeps the cell's periodicity and the symmetry that the load leaves. It is an upper bound for a crystal with no defects, and real ones usually fail far below it. Each functional followed its own path in VASP 6.6.1 (a patched build), but any value of HSE06's is an estimate from a single point. On the cases calculated so far, the main method missed its check against published measurements, most of them taken from abstracts or at second hand: the limit in tension should be at least the strength of the best whiskers, nanowires and sheets, and was 2.4 times that at the median of 31 axes. But it was over 10% below in 5, mostly fcc metals along [1 1 0], whose measurements are themselves doubtful. Over all, the order was right in 84% of the pairs whose measurements differ by over 30%. "], "members": [{"member": "2H-MoS2", "note": "In r²SCAN+rVV10 the structure changes abruptly, or the stress dips, just past 15.0% strain and 17.3 GPa, so its highest stress may be another form's. In rev-vdW-DF2 the structure changes abruptly, or the stress dips, just past 14.7% strain and 15.9 GPa, so its highest stress may be another form's. In optB88-vdW the structure changes abruptly, or the stress dips, just past 14.4% strain and 15.3 GPa, so its highest stress may be another form's.", "r2SCAN+rVV10": 20.0, "rev-vdW-DF2": 19.7, "optB88-vdW": 22.5}, {"member": "2H-WS2", "note": "In r²SCAN+rVV10 the structure changes abruptly, or the stress dips, just past 15.0% strain and 20.1 GPa, so its highest stress may be another form's. In rev-vdW-DF2 the structure changes abruptly, or the stress dips, just past 15.0% strain and 18.4 GPa, so its highest stress may be another form's. In optB88-vdW the structure changes abruptly, or the stress dips, just past 15.0% strain and 17.8 GPa, so its highest stress may be another form's.", "r2SCAN+rVV10": 22.5, "rev-vdW-DF2": 21.2, "optB88-vdW": 22.5}, {"member": "2H-WSe2", "note": "In r²SCAN+rVV10 the structure changes abruptly, or the stress dips, just past 17.5% strain and 15.8 GPa, so its highest stress may be another form's. In rev-vdW-DF2 the structure changes abruptly, or the stress dips, just past 17.2% strain and 14.1 GPa, so its highest stress may be another form's. In optB88-vdW the structure changes abruptly, or the stress dips, just past 15.0% strain and 13.5 GPa, so its highest stress may be another form's.", "r2SCAN+rVV10": 22.5, "rev-vdW-DF2": 18.8, "optB88-vdW": 22.5}], "agreement": {"margin": 2.0, "all methods": {"on_each_member's_sign": {"agree": 3, "disagree": 0}, "on_each_pair's_order": {"agree": 0, "disagree": 0, "too_close_to_tell": 3}}, "rev-vdW-DF2 against r2SCAN+rVV10": {"on_each_member's_sign": {"agree": 3, "disagree": 0}, "on_each_pair's_order": {"agree": 0, "disagree": 0, "too_close_to_tell": 3}, "mean_difference": -1.77, "mean_absolute_difference_as_percent_of_the_mean_size": 8.2, "mean_absolute_difference_in_changes_between_members_as_percent_of_their_mean_size": null}, "optB88-vdW against r2SCAN+rVV10": {"on_each_member's_sign": {"agree": 3, "disagree": 0}, "on_each_pair's_order": {"agree": 0, "disagree": 0, "too_close_to_tell": 3}, "mean_difference": 0.833, "mean_absolute_difference_as_percent_of_the_mean_size": 3.8, "mean_absolute_difference_in_changes_between_members_as_percent_of_their_mean_size": null}}}]}